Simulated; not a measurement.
{"series": "Local modes of N_i–O_i in 4H-SiC, by charge", "what_changes": "the charge", "about": "These values are gathered from the members' own records, and the series may have further members that aren't given here. A pair of members is compared in the methods that have both. The methods disagree on it if two put it in opposite orders, each by more than any stated margin, and it's otherwise too close to tell if one is within that margin. Signs are counted likewise. A percentage is null where the mean size is within the margin. Agreement between methods doesn't show that they're right.", "quantities": [{"quantity": "the harmonic wavenumber of the highest local vibrational mode of the defect's light atoms and their neighbours, in cm⁻¹", "methods_and_checks": ["Plane-wave PAW DFT in VASP, by finite displacements, in cells of 64 to 224 sites. Each method relaxes the defect itself, on one fixed lattice. A mode counts as local only outside the host's phonon bands, so a defect with none may still vibrate faster than one whose mode lies in a gap between them. Another method's value is for the mode that is highest in r²SCAN, though it may not be that method's own highest. It's r²SCAN's value times their ratio, which may be from a smaller cell or fewer k-points. A small v is a vacancy. For modes of heavier atoms, r²SCAN passed a check against 45 measured lines in semiconductors, with none in an oxide. It found no mode for one. Its harmonic values of the rest were 2.0% off on average and 9% at worst, and its changes between defects in one host were 8% off, with the right sign in 269 of the 270 that were over 3%. HSE06 was about 2% off, and PBEsol and RPBE 3 to 4% too low."], "members": [{"member": "-1", "note": "In r²SCAN it lies 33% above the host's phonon bands. The light atom with the largest share is N (63%), which is nearest to C at 1.42 Å and Si at 1.68 Å.", "r²SCAN": 1271.0, "HSE06": 1300.0, "PBEsol": 1255.0, "RPBE": 1249.0}, {"member": "+1", "note": "In r²SCAN it lies 40% above the host's phonon bands. The light atom with the largest share is N (73%), which is nearest to C at 1.44 Å and C at 1.49 Å.", "r²SCAN": 1336.0, "HSE06": 1360.0, "PBEsol": 1308.0, "RPBE": 1313.0}], "agreement": {"margin": 10.0, "all methods": {"on_each_member's_sign": {"agree": 2, "disagree": 0}, "on_each_pair's_order": {"agree": 1, "disagree": 0}}, "HSE06 against r²SCAN": {"on_each_member's_sign": {"agree": 2, "disagree": 0}, "on_each_pair's_order": {"agree": 1, "disagree": 0}, "mean_difference": 26.5, "mean_absolute_difference_as_percent_of_the_mean_size": 2.0, "mean_absolute_difference_in_changes_between_members_as_percent_of_their_mean_size": 7.7}, "PBEsol against r²SCAN": {"on_each_member's_sign": {"agree": 2, "disagree": 0}, "on_each_pair's_order": {"agree": 1, "disagree": 0}, "mean_difference": -22.0, "mean_absolute_difference_as_percent_of_the_mean_size": 1.7, "mean_absolute_difference_in_changes_between_members_as_percent_of_their_mean_size": 18.5}, "RPBE against r²SCAN": {"on_each_member's_sign": {"agree": 2, "disagree": 0}, "on_each_pair's_order": {"agree": 1, "disagree": 0}, "mean_difference": -22.5, "mean_absolute_difference_as_percent_of_the_mean_size": 1.7, "mean_absolute_difference_in_changes_between_members_as_percent_of_their_mean_size": 1.5}}}]}